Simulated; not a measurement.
{"series": "Re in place of W at the dislocations of W", "what_changes": "the dislocation", "about": "These values are gathered from the members' own records, and the series may have further members that aren't given here. A pair of members is compared in the methods that have both. The methods disagree on it if two put it in opposite orders, each by more than any stated margin, and it's otherwise too close to tell if one is within that margin. Signs are counted likewise. A percentage is null where the mean size is within the margin. Agreement between methods doesn't show that they're right.", "quantities": [{"quantity": "the binding energy at the best place found, in eV (positive for attraction)", "methods_and_checks": ["Plane-wave PAW DFT, on periodic arrays of dislocations 1 to 4 nm apart. PBEsol relaxed the structures, or RPBE those of Fe, Co and Ni, and the other methods are single points. This kind of calculation narrowly missed its check against measurements. r²SCAN gave 9 of 13 bindings within a factor of 1.5 (median error 18%), while H in Al, N in Fe, O in Ta and Ag in Al were 36 to 70% too weak. Differences between like cases had 13 of 16 signs right, but a median error of 53%, where 50% was allowed. That covers only the hosts Al, Fe, Ni, Cu, Ag, Ta and W."], "members": [{"member": "1/2⟨111⟩ 71° mixed dislocation", "PBEsol": 0.49, "r²SCAN": 0.5, "RPBE": 0.48}, {"member": "1/2⟨111⟩ edge dislocation", "PBEsol": 0.53, "r²SCAN": 0.53, "RPBE": 0.52}, {"member": "1/2⟨111⟩ screw dislocation", "PBEsol": 0.24, "r²SCAN": 0.22, "RPBE": 0.22}, {"member": "⟨100⟩ edge dislocation", "PBEsol": 0.76, "r²SCAN": 0.8, "RPBE": 0.76}], "agreement": {"margin": 0.03, "all methods": {"on_each_member's_sign": {"agree": 4, "disagree": 0}, "on_each_pair's_order": {"agree": 5, "disagree": 0, "too_close_to_tell": 1}}, "r²SCAN against PBEsol": {"on_each_member's_sign": {"agree": 4, "disagree": 0}, "on_each_pair's_order": {"agree": 5, "disagree": 0, "too_close_to_tell": 1}, "mean_difference": 0.0075, "mean_absolute_difference_as_percent_of_the_mean_size": 3.5, "mean_absolute_difference_in_changes_between_members_as_percent_of_their_mean_size": 11.9}, "RPBE against PBEsol": {"on_each_member's_sign": {"agree": 4, "disagree": 0}, "on_each_pair's_order": {"agree": 6, "disagree": 0}, "mean_difference": -0.01, "mean_absolute_difference_as_percent_of_the_mean_size": 2.0, "mean_absolute_difference_in_changes_between_members_as_percent_of_their_mean_size": 3.7}}}]}